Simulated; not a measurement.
{"formula": "Li2(OH)At", "space_group": "Pnma", "property": "Bader charges", "method": {"name": "r²SCAN, with Bader's analysis of the density", "program": "our DFT code", "known_error": "In our tests on over 100 crystals, our DFT code's and VASP's mean charges of an element differed by 0.01 e in the median, and by about 0.3 e at most, in perchlorates, where our DFT code's match a calculation with all the electrons."}, "notes": ["A Bader charge is not an oxidation state: in a salt it's usually smaller, and in an alloy it also counts how the atoms share the space.", "Our own script averages the atoms' charges, and gives any maximum of the density on a bond between two like atoms of a non-metal or metalloid to those atoms.", "The values leave out spin–orbit coupling.", "The remaining notes are on the crystal's structure and ground state.", "Nearly all the compounds of At from which the hull is built are copies of like elements' compounds, so a missing competing phase is likelier than usual.", "Spin–orbit coupling, left out unless a result names it, is strong in At. In our r²SCAN tests it raised four astatides' formation energies by 0.2 eV per At atom, lowered KAtF₄'s by as much, and narrowed the astatides' gaps by up to 0.9 eV.", "The gap in r²SCAN is typically 20 to 30% too narrow, by our tests.", "With spin–orbit coupling a gap in r²SCAN is usually too narrow, so it needn't be nearer the real one than the gap without."], "structure": {"cell": {"a": 10.522, "b": 5.583, "c": 6.885}, "sites": [["Li", "8d", 0.1077, 0.0008, 0.0586], ["O", "4c", 0.4809, 0.25, 0.4223], ["H", "4c", 0.4511, 0.25, 0.2892], ["At", "4c", 0.3315, 0.25, 0.92]], "relaxed_in": "r²SCAN", "starting_structure": "a guess, made by putting other elements into another crystal's structure, with its cell estimated from like compounds, by learned potentials and a fit to DFT's volumes"}, "values": {"mean_charges_e": {"Li": 0.89, "O": -1.49, "H": 0.55, "At": -0.85}, "mean_basin_volumes_Å3": {"Li": 3.7, "O": 22.1, "H": 3.2, "At": 67.3}}, "ground_state": {"method": "r²SCAN", "program": "our DFT code", "energy_above_hull_meV_per_atom": 0, "magnetic_order": "none"}, "run_times": {"this_property": ["Our DFT code, r²SCAN single point with Bader charges (20 atoms, 108 k-points): 37 s on 4 vCPUs (Intel Xeon)."]}}